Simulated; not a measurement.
{"material": "P-4m2 HgCdTe₂(112) [zincblende (110)] on Amm2 La₄O₄Se₃(110)", "family": "junctions of semiconductors and insulators", "design": {"substrate": "La4O4Se3", "film": "HgCdTe2", "fit": 1}, "method": "One abrupt interface between two stoichiometric slabs in vacuum, at 0 K, with the film strained to the substrate. Indices are on the axes of each space group's standard setting. Each crystal was relaxed beforehand in r²SCAN+rVV10 in VASP. The learned potential PET-MAD ranked its faces and endings, and with D3 chose the arrangement, and but for magnetic metals and some other magnets set the film's thinning and inner displacements and each slab's far face, which DFT holds as they are. r²SCAN+rVV10 in our DFT code (PAW, 480 eV, dipole correction) relaxed up to 6 Å on each side of the interface, and the same atoms of each slab alone, for up to three pairs of endings. The values are those of the pair with the highest work of separation less the cost of its two cuts, which is the potential's less what the bare slabs gain in DFT. Band edges are those of the unstrained bulk crystals in HSE06, plus any spin–orbit shift from r²SCAN in VASP, lined up by the atoms' potentials in each slab's middle, and followed to the interface along any field there.", "check_against_measurements": {"summary": "The valence offsets were compared with published measurements on 103 pairs, whatever face was measured, and the conduction offsets on 40, many of them derived from measured gaps. They were 0.91 and 0.93 eV off (root mean square). Half of the valence offsets were within 0.38 eV, but 19 missed by over 1 eV, and the worst by 3.9 eV. Sorted afterwards, those with a face that is said to be made neutral by a partly filled plane, or with a warning of a field, did no better than predicting no change, and those with a gap of over 6 eV were about 1.2 eV off. The work and the dipole are unchecked. About a fifth of the library was added after this comparison: most of its magnets, ordered alloys and semimetals, every crystal of over 24 atoms, and those with Pr, Nd or a noble gas.", "properties": {"valence offset": {"bar": "missed, with a mean error in a change of 0.92 eV, against a bar of 0.35 and 1.76 for predicting no change", "least_change_taken_as_resolved": "0.95 eV"}, "conduction offset": {"bar": "missed, with a mean error in a change of 0.70 eV, against a bar of 0.35 and 1.42 for predicting no change", "least_change_taken_as_resolved": "0.95 eV"}}}, "known_limit": "Our DFT code often warns that a k-mesh, which is shifted off Γ, lacks the crystal's symmetry. For 107 bulk crystals with that warning, the HSE06 gaps were within 0.1 eV of VASP's. Its effect on the slabs is untested.", "warnings": ["Spin–orbit coupling may close or invert HgCdTe₂'s gap, which these edges don't allow for, so they may be out by a few tenths of an eV.", "HgCdTe₂ is a small ordered cell, which stands for a crystal whose mixed atoms are usually disordered. Its gap and band edges may differ from a random one's by a few tenths of an eV.", "Nothing tests how far the two crystals would react in time, or whether this interface could be grown. Other faces, endings or oxygen contents can give very different values."], "caution": "Some of these results are doubtful; see the notes after them.", "substrate": {"formula": "La4O4Se3", "space_group": "Amm2", "lattice_lengths_A": [8.534, 4.092, 13.157], "face": "(110)", "cells_in_the_ending": 1, "outer_planes_before_relaxing": "LaO, Se at 0.4 Å, La₂O₂Se at 0.9 Å, Se at 1.5 Å (the cut goes through a plane of La₂O₂, and leaves it partly filled, with LaO)", "on_the_relaxed_bare_face": "each element's outermost atom lies at a depth of 0.0 Å for Se, 0.1 Å for O and 0.3 Å for La", "hse06_gap_eV": 2.23, "r2scan_rvv10_gap_without_spin_orbit_coupling_eV": 1.81, "spin_orbit_coupling_included": true, "bare_ionisation_energy_eV": 4.59, "bare_electron_affinity_eV": 2.36}, "film": {"formula": "HgCdTe2", "space_group": "P-4m2", "lattice_lengths_A": [4.609, 4.609, 6.555], "face": "(112)", "cells_in_the_ending": 1, "outer_planes_before_relaxing": "HgCdTe₂, HgCdTe₂ at 2.3 Å", "on_the_relaxed_bare_face": "each element's outermost atom lies at a depth of 0.0 Å for Te, 0.8 Å for Hg and 0.8 Å for Cd", "note": "The lattice lengths are the unstrained crystal's, and the bare levels the strained film's.", "hse06_gap_eV": 0.43, "r2scan_rvv10_gap_without_spin_orbit_coupling_eV": 0.29, "spin_orbit_coupling_included": true, "bare_ionisation_energy_eV": 5.19, "bare_electron_affinity_eV": 4.75}, "fit": "2 cells of HgCdTe₂(112) on 1 of La₄O₄Se₃(110), with [11-1] along [1-10], in 124.5 Å² and 190 atoms; the film is strained by +2.4% and +0.9% in the plane and −1.3% along its normal", "values": {"valence_offset_eV": 0.52, "conduction_offset_eV": -1.27, "work_of_separation_J_per_m2": 0.72, "shortest_distance_across_A": 2.14, "interface_dipole_eV": 1.12, "alignment": "straddling (type I), with the lower conduction edge in HgCdTe₂ and the higher valence edge in HgCdTe₂"}, "standard_errors": {}, "definitions": {"valence_offset_eV": "The film's valence edge less the substrate's.", "conduction_offset_eV": "The film's conduction edge less the substrate's.", "work_of_separation_J_per_m2": "The energy to part the interface into two relaxed slabs, with the film still strained.", "shortest_distance_across_A": "The shortest distance between an atom of the substrate and one of the film.", "interface_dipole_eV": "How far joining raises the film's levels against the substrate's, from where a common vacuum level puts them."}, "search": ["the learned potential PET-MAD, with D3's dispersion, relaxed 32 placings, and has a work of separation of 0.74 J/m² for this one", "La₄O₄Se₃ ends, before relaxing and in one cell of its face, in LaO, Se at 0.4 Å, La₂O₂Se at 0.9 Å, Se at 1.5 Å (the cut goes through a plane of La₂O₂, and leaves it partly filled, with LaO)", "HgCdTe₂ ends, before relaxing and in one cell of its face, in HgCdTe₂, HgCdTe₂ at 2.3 Å", "HgCdTe₂'s indices are on its ordered cell's axes, and its (112) is the (110) face of its parent zincblende"], "other_endings": [], "bonding": "shortest distance across 2.14 Å (Cd–O, the film's atom first); contacts within 1.17 times their covalent radii and 0.7 Å of both atoms' shortest: Cd–O 1.6 per nm² at 2.14–2.15 Å, Hg–Se 0.8 per nm² at 2.72 Å, Te–La 4.8 per nm² at 3.30–3.99 Å", "structure": {"cell_A": [[9.465, 0.0, 0.0], [0.0, 13.157, 0.0], [0.0, 0.0, 53.76]], "symbols": "O La Se La La O O Se Se La O O La Se La La O O Se Se La O O La Se La La O O Se Se La O O La Se La La O O Se Se La O O La Se La La O O Se Se La O O La Se La La O O Se Se La O O La Se La La O O Se Se La O O La Se La La O O Se Se La O O La Se La La O O Se Se La O O La Se La La O O Se Se La O Te Hg Cd Te Te Hg Cd Te Te Hg Cd Te Te Hg Cd Te Te Hg Cd Te Te Hg Cd Te Te Hg Cd Te Te Hg Cd Te Te Hg Cd Te Te Hg Cd Te Te Hg Cd Te Te Hg Cd Te Te Hg Cd Te Te Hg Cd Te Te Hg Cd Te Te Hg Cd Te Te Hg Cd Te Te Hg Cd Te Te Hg Cd Te Te Hg Cd Te", "substrate_atoms": 110, "positions_from_the_learned_potential_A": [[7.81, 1.24, 6.73], [3.29, 2.44, 6.89], [8.0, 4.89, 6.58], [1.1, 6.61, 7.72], [6.4, 0.03, 7.58], [1.55, 1.46, 7.51], [5.75, 8.11, 7.7], [1.88, 10.69, 7.49], [5.86, 4.38, 7.61], [8.92, 2.4, 8.25], [9.07, 7.75, 8.54], [4.27, 1.09, 8.23], [4.16, 9.13, 8.65], [8.41, 11.26, 8.74], [2.22, 13.11, 9.28], [6.93, 6.92, 9.09], [2.3, 7.63, 9.26], [7.05, 1.35, 9.4], [2.72, 4.25, 9.08], [6.17, 11.2, 9.89], [0.5, 9.07, 10.24], [0.47, 1.21, 10.22], [5.06, 7.72, 10.39], [5.14, 2.4, 10.31], [9.19, 4.72, 10.55], [3.24, 6.55, 11.23], [8.02, 0.18, 11.21], [3.27, 1.16, 11.1], [7.98, 8.14, 11.22], [3.3, 10.73, 11.25], [6.94, 4.67, 11.62], [1.44, 2.43, 12.02], [1.4, 7.76, 12.07], [6.03, 1.18, 12.12], [5.98, 9.02, 12.14], [0.55, 11.29, 12.48], [4.16, 13.16, 13.02], [8.89, 6.82, 13.02], [4.16, 7.72, 13.02], [8.89, 1.53, 13.02], [4.16, 4.08, 13.02], [7.77, 11.29, 13.56], [2.34, 9.02, 13.89], [2.28, 1.18, 13.92], [6.92, 7.76, 13.96], [6.86, 2.44, 13.99], [1.43, 4.71, 14.33], [5.04, 6.58, 14.86], [0.31, 0.24, 14.86], [5.04, 1.14, 14.86], [0.31, 8.11, 14.86], [5.04, 10.66, 14.86], [8.65, 4.71, 15.4], [3.22, 2.44, 15.74], [3.17, 7.76, 15.76], [7.8, 1.18, 15.81], [7.75, 9.02, 15.83], [2.32, 11.29, 16.17], [5.93, 13.16, 16.71], [1.19, 6.82, 16.71], [5.93, 7.72, 16.71], [1.19, 1.53, 16.71], [5.93, 4.08, 16.71], [0.07, 11.29, 17.25], [4.11, 9.02, 17.58], [4.05, 1.18, 17.61], [8.69, 7.76, 17.65], [8.63, 2.44, 17.68], [3.2, 4.71, 18.01], [6.81, 6.58, 18.55], [2.08, 0.24, 18.55], [6.81, 1.14, 18.55], [2.08, 8.11, 18.55], [6.81, 10.66, 18.55], [0.96, 4.71, 19.09], [4.98, 2.44, 19.4], [4.95, 7.75, 19.42], [0.1, 1.2, 19.51], [0.07, 9.02, 19.53], [4.11, 11.28, 19.84], [7.7, 13.15, 20.39], [2.96, 6.77, 20.36], [7.73, 7.73, 20.43], [2.96, 1.57, 20.34], [7.67, 4.13, 20.37], [1.86, 11.29, 20.92], [5.87, 8.99, 21.25], [5.85, 1.18, 21.23], [1.04, 7.8, 21.34], [0.94, 2.5, 21.38], [4.93, 4.66, 21.67], [8.69, 6.64, 22.3], [3.86, 0.3, 22.3], [8.53, 1.1, 22.32], [3.91, 7.98, 22.11], [8.53, 10.75, 22.32], [2.71, 4.7, 22.79], [6.69, 2.46, 23.02], [6.73, 7.78, 23.22], [1.8, 1.11, 22.97], [2.02, 9.06, 23.19], [5.41, 11.02, 23.57], [0.27, 13.09, 23.88], [4.7, 6.7, 24.0], [0.02, 8.07, 24.06], [4.85, 1.62, 23.91], [9.01, 4.06, 24.06], [3.38, 11.56, 24.82], [7.72, 9.12, 24.82], [3.41, 8.3, 24.78], [9.22, 3.19, 47.18], [6.83, 11.02, 46.42], [2.12, 11.04, 46.37], [4.47, 3.14, 47.14], [2.12, 0.07, 44.66], [9.21, 1.7, 44.8], [4.5, 1.65, 44.74], [6.86, 0.04, 44.67], [4.51, 3.31, 42.41], [2.12, 11.45, 42.42], [6.87, 11.49, 42.4], [9.21, 3.29, 42.41], [6.86, 0.02, 40.13], [4.47, 1.59, 40.14], [9.22, 1.62, 40.12], [2.1, 13.15, 40.13], [9.21, 3.31, 37.85], [6.83, 11.45, 37.86], [2.11, 11.49, 37.84], [4.45, 3.29, 37.85], [2.1, 0.02, 35.57], [9.18, 1.59, 35.58], [4.46, 1.62, 35.56], [6.81, 13.15, 35.57], [4.45, 3.31, 33.29], [2.07, 11.45, 33.3], [6.81, 11.49, 33.28], [9.16, 3.29, 33.29], [6.81, 0.02, 31.01], [4.42, 1.59, 31.02], [9.17, 1.62, 31.0], [2.05, 13.15, 31.01], [9.06, 3.64, 29.03], [7.15, 11.44, 28.8], [1.95, 11.46, 28.75], [4.5, 2.87, 28.49], [1.76, 0.37, 26.79], [8.62, 1.66, 27.28], [4.36, 1.01, 25.92], [7.03, 12.97, 26.13], [9.22, 9.77, 47.18], [6.83, 4.44, 46.42], [2.12, 4.46, 46.37], [4.47, 9.72, 47.14], [2.12, 6.65, 44.66], [9.21, 8.28, 44.8], [4.5, 8.23, 44.74], [6.86, 6.62, 44.67], [4.51, 9.89, 42.41], [2.12, 4.88, 42.42], [6.87, 4.91, 42.4], [9.21, 9.86, 42.41], [6.86, 6.6, 40.13], [4.47, 8.16, 40.14], [9.22, 8.2, 40.12], [2.1, 6.58, 40.13], [9.21, 9.89, 37.85], [6.83, 4.88, 37.86], [2.11, 4.91, 37.84], [4.45, 9.86, 37.85], [2.1, 6.6, 35.57], [9.18, 8.16, 35.58], [4.46, 8.2, 35.56], [6.81, 6.58, 35.57], [4.45, 9.89, 33.29], [2.07, 4.88, 33.3], [6.81, 4.91, 33.28], [9.16, 9.86, 33.29], [6.81, 6.6, 31.01], [4.42, 8.16, 31.02], [9.17, 8.2, 31.0], [2.05, 6.58, 31.01], [9.25, 9.64, 28.43], [6.35, 4.81, 28.95], [2.31, 4.58, 29.03], [4.45, 10.04, 28.79], [2.41, 5.84, 26.58], [9.21, 5.9, 26.03], [3.34, 8.43, 26.93], [6.65, 6.72, 26.73]], "relaxed_positions_A": [[7.81, 1.24, 6.73], [3.29, 2.44, 6.89], [8.0, 4.89, 6.58], [1.1, 6.61, 7.72], [6.4, 0.03, 7.58], [1.55, 1.46, 7.51], [5.75, 8.11, 7.7], [1.88, 10.69, 7.49], [5.86, 4.38, 7.61], [8.92, 2.4, 8.25], [9.07, 7.75, 8.54], [4.27, 1.09, 8.23], [4.16, 9.13, 8.65], [8.41, 11.26, 8.74], [2.22, 13.11, 9.28], [6.93, 6.92, 9.09], [2.3, 7.63, 9.26], [7.05, 1.35, 9.4], [2.72, 4.25, 9.08], [6.17, 11.2, 9.89], [0.5, 9.07, 10.24], [0.47, 1.21, 10.22], [5.06, 7.72, 10.39], [5.14, 2.4, 10.31], [9.19, 4.72, 10.55], [3.24, 6.55, 11.23], [8.02, 0.18, 11.21], [3.27, 1.16, 11.1], [7.98, 8.14, 11.22], [3.3, 10.73, 11.25], [6.94, 4.67, 11.62], [1.44, 2.43, 12.02], [1.4, 7.76, 12.07], [6.03, 1.18, 12.12], [5.98, 9.02, 12.14], [0.55, 11.29, 12.48], [4.16, 13.16, 13.02], [8.89, 6.82, 13.02], [4.16, 7.72, 13.02], [8.89, 1.53, 13.02], [4.16, 4.08, 13.02], [7.77, 11.29, 13.56], [2.34, 9.02, 13.89], [2.28, 1.18, 13.92], [6.92, 7.76, 13.96], [6.86, 2.44, 13.99], [1.43, 4.71, 14.33], [5.04, 6.58, 14.86], [0.31, 0.24, 14.86], [5.04, 1.14, 14.86], [0.31, 8.11, 14.86], [5.04, 10.66, 14.86], [8.65, 4.71, 15.4], [3.22, 2.44, 15.74], [3.17, 7.76, 15.76], [7.8, 1.18, 15.81], [7.75, 9.02, 15.83], [2.32, 11.29, 16.17], [5.93, 13.16, 16.71], [1.19, 6.82, 16.71], [5.93, 7.72, 16.71], [1.19, 1.53, 16.71], [5.93, 4.08, 16.71], [0.07, 11.29, 17.25], [4.11, 9.02, 17.58], [4.05, 1.18, 17.61], [8.69, 7.76, 17.65], [8.63, 2.44, 17.68], [3.2, 4.71, 18.01], [6.81, 6.58, 18.55], [2.08, 0.24, 18.55], [6.81, 1.14, 18.55], [2.08, 8.11, 18.55], [6.81, 10.66, 18.55], [0.96, 4.71, 19.09], [4.98, 2.44, 19.41], [4.95, 7.74, 19.43], [0.1, 1.19, 19.52], [0.07, 9.01, 19.54], [4.11, 11.29, 19.85], [7.7, 13.17, 20.4], [2.96, 6.77, 20.37], [7.73, 7.71, 20.45], [2.97, 1.56, 20.36], [7.68, 4.12, 20.39], [1.87, 11.29, 20.94], [5.86, 8.98, 21.26], [5.86, 1.19, 21.26], [1.04, 7.79, 21.36], [0.95, 2.49, 21.39], [4.91, 4.67, 21.7], [8.7, 6.64, 22.33], [3.88, 0.3, 22.31], [8.54, 1.1, 22.37], [3.91, 7.99, 22.14], [8.52, 10.73, 22.35], [2.69, 4.71, 22.8], [6.7, 2.48, 23.05], [6.73, 7.76, 23.27], [1.82, 1.1, 23.0], [2.02, 9.06, 23.21], [5.35, 11.0, 23.6], [0.3, 13.1, 23.91], [4.67, 6.71, 24.03], [0.01, 8.08, 24.12], [4.9, 1.6, 23.95], [9.08, 4.06, 24.07], [3.33, 11.55, 24.85], [7.71, 9.11, 24.84], [3.4, 8.31, 24.82], [9.17, 3.18, 47.24], [6.78, 11.01, 46.47], [2.08, 11.03, 46.43], [4.42, 3.13, 47.2], [2.07, 0.07, 44.72], [9.16, 1.7, 44.86], [4.45, 1.65, 44.8], [6.81, 0.03, 44.73], [4.46, 3.3, 42.47], [2.08, 11.45, 42.48], [6.82, 11.48, 42.46], [9.17, 3.28, 42.47], [6.81, 0.01, 40.19], [4.43, 1.58, 40.2], [9.18, 1.61, 40.18], [2.06, 13.15, 40.19], [9.17, 3.3, 37.91], [6.78, 11.45, 37.92], [2.06, 11.48, 37.9], [4.41, 3.28, 37.91], [2.05, 0.01, 35.63], [9.13, 1.58, 35.64], [4.42, 1.61, 35.62], [6.76, 13.15, 35.63], [4.41, 3.3, 33.35], [2.02, 11.45, 33.36], [6.77, 11.48, 33.34], [9.11, 3.28, 33.35], [6.76, 0.01, 31.07], [4.37, 1.58, 31.08], [9.12, 1.61, 31.06], [2.0, 13.15, 31.07], [8.98, 3.63, 29.1], [7.13, 11.45, 28.85], [1.87, 11.47, 28.78], [4.43, 2.85, 28.55], [1.75, 0.43, 26.89], [8.62, 1.65, 27.34], [4.36, 0.9, 25.9], [7.04, 12.92, 26.22], [9.17, 9.76, 47.24], [6.78, 4.43, 46.47], [2.08, 4.45, 46.43], [4.42, 9.71, 47.2], [2.07, 6.64, 44.72], [9.16, 8.27, 44.86], [4.45, 8.23, 44.8], [6.81, 6.61, 44.73], [4.46, 9.88, 42.47], [2.08, 4.87, 42.48], [6.82, 4.9, 42.46], [9.17, 9.86, 42.47], [6.81, 6.59, 40.19], [4.43, 8.16, 40.2], [9.18, 8.19, 40.18], [2.06, 6.57, 40.19], [9.17, 9.88, 37.91], [6.78, 4.87, 37.92], [2.06, 4.9, 37.9], [4.41, 9.86, 37.91], [2.05, 6.59, 35.63], [9.13, 8.16, 35.64], [4.42, 8.19, 35.62], [6.76, 6.57, 35.63], [4.41, 9.88, 33.35], [2.02, 4.87, 33.36], [6.77, 4.9, 33.34], [9.11, 9.86, 33.35], [6.76, 6.59, 31.07], [4.37, 8.16, 31.08], [9.12, 8.19, 31.06], [2.0, 6.57, 31.07], [9.2, 9.62, 28.5], [6.23, 4.82, 29.0], [2.23, 4.56, 29.06], [4.39, 10.06, 28.88], [2.36, 5.86, 26.63], [9.17, 5.94, 26.03], [3.38, 8.43, 26.97], [6.6, 6.67, 26.77]], "largest_force_eV_per_A": 0.04}, "notes_on_the_results": {"warnings": ["La₄O₄Se₃'s bare levels, and so the dipole, are those of its partly filled plane, and may be far from a real surface's. So may the line-up, where the crystals hardly bond.", "The joined cell has rearranged, moving an atom of Hg in HgCdTe₂ by 2.3 Å, and another search could end elsewhere."]}, "run_times": ["structure search with the learned potential PET-MAD and D3 (190 atoms): 568 s on 16 vCPUs (AMD EPYC).", "r²SCAN+rVV10 potentials and edges of a bulk crystal in our DFT code, 2 runs (4 to 11 atoms): 4 to 9 s each on 16 vCPUs (AMD EPYC).", "HSE06 band edges of a bulk crystal in our DFT code, 2 runs (4 to 11 atoms): 8 to 18 s each on 16 vCPUs (AMD EPYC).", "r²SCAN+rVV10 relaxation of a slab in our DFT code, 3 runs (80 to 190 atoms): 161 to 1,811 s each on 16 vCPUs (AMD EPYC, Intel Xeon).", "r²SCAN+rVV10 single point of a slab in our DFT code, 3 runs (80 to 190 atoms): 58 to 434 s each on 16 vCPUs (AMD EPYC)."]}